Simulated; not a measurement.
{"series": "Pairs of F on a site of N with a defect between the sites in wurtzite GaN, at the charge +1", "what_changes": "the partner", "about": "These values are gathered from the members' own records, and the series may have further members that aren't given here. A pair of members is compared in the methods that have both. The methods disagree on it if two put it in opposite orders, each by more than any stated margin, and it's otherwise too close to tell if one is within that margin. Signs are counted likewise. A percentage is null where the mean size is within the margin. Agreement between methods doesn't show that they're right.", "quantities": [{"quantity": "the relaxation volume with the Fermi level tied to the conduction band's edge, in Å³", "methods_and_checks": ["Plane-wave PAW DFT, from supercells' stresses, with each method on its own lattice. Against measurements, and as a share of their mean size, HSE06 missed the volumes of 12 dopants in Si, Ge, GaAs and diamond by 20% on average, the pressure shifts of 16 levels in Si, Ge, GaAs and InP by 19%, and the traceless dipoles of 6 defects in Si and diamond by 26%, with every clear sign right. Most of those levels' shifts are largely the band's own. No other host was checked, and so no oxide or nitride."], "members": [{"member": "an interstitial F", "HSE06": 19.3, "DD-r²SCAN": 18.7, "r²SCAN": 18.9}, {"member": "an interstitial H", "HSE06": 15.3, "DD-r²SCAN": 14.8, "r²SCAN": 14.9}], "agreement": {"margin": 0.7, "all methods": {"on_each_member's_sign": {"agree": 2, "disagree": 0}, "on_each_pair's_order": {"agree": 1, "disagree": 0}}, "DD-r²SCAN against HSE06": {"on_each_member's_sign": {"agree": 2, "disagree": 0}, "on_each_pair's_order": {"agree": 1, "disagree": 0}, "mean_difference": -0.55, "mean_absolute_difference_as_percent_of_the_mean_size": 3.2, "mean_absolute_difference_in_changes_between_members_as_percent_of_their_mean_size": 2.5}, "r²SCAN against HSE06": {"on_each_member's_sign": {"agree": 2, "disagree": 0}, "on_each_pair's_order": {"agree": 1, "disagree": 0}, "mean_difference": -0.4, "mean_absolute_difference_as_percent_of_the_mean_size": 2.3, "mean_absolute_difference_in_changes_between_members_as_percent_of_their_mean_size": 0.0}}}]}